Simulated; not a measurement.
{"material": "Ibam Ba₂ZnBi₂(011) on P-6m2 InSe(0001)", "family": "junctions of semiconductors and insulators", "design": {"substrate": "InSe P-6m2", "film": "Ba2ZnBi2", "fit": 1}, "method": "One abrupt interface between two stoichiometric slabs in vacuum, at 0 K, with the film strained to the substrate. Indices are on the axes of each space group's standard setting. Each crystal was relaxed beforehand in r²SCAN+rVV10 in VASP. The learned potential PET-MAD ranked its faces and endings, and with D3 chose the arrangement, and but for magnetic metals and some other magnets set the film's thinning and inner displacements and each slab's far face, which DFT holds as they are. r²SCAN+rVV10 in our DFT code (PAW, 480 eV, dipole correction) relaxed up to 6 Å on each side of the interface, and the same atoms of each slab alone, for up to three pairs of endings. The values are those of the pair with the highest work of separation less the cost of its two cuts, which is the potential's less what the bare slabs gain in DFT. Band edges are those of the unstrained bulk crystals in HSE06, plus any spin–orbit shift from r²SCAN in VASP, lined up by the atoms' potentials in each slab's middle, and followed to the interface along any field there.", "check_against_measurements": {"summary": "The valence offsets were compared with published measurements on 103 pairs, whatever face was measured, and the conduction offsets on 40, many of them derived from measured gaps. They were 0.91 and 0.93 eV off (root mean square). Half of the valence offsets were within 0.38 eV, but 19 missed by over 1 eV, and the worst by 3.9 eV. Sorted afterwards, those with a face that is said to be made neutral by a partly filled plane, or with a warning of a field, did no better than predicting no change, and those with a gap of over 6 eV were about 1.2 eV off. The work and the dipole are unchecked. About a fifth of the library was added after this comparison: most of its magnets, ordered alloys and semimetals, every crystal of over 24 atoms, and those with Pr, Nd or a noble gas.", "properties": {"valence offset": {"bar": "missed, with a mean error in a change of 0.92 eV, against a bar of 0.35 and 1.76 for predicting no change", "least_change_taken_as_resolved": "0.95 eV"}, "conduction offset": {"bar": "missed, with a mean error in a change of 0.70 eV, against a bar of 0.35 and 1.42 for predicting no change", "least_change_taken_as_resolved": "0.95 eV"}}}, "known_limit": "Our DFT code often warns that a k-mesh, which is shifted off Γ, lacks the crystal's symmetry. For 107 bulk crystals with that warning, the HSE06 gaps were within 0.1 eV of VASP's. Its effect on the slabs is untested.", "warnings": ["Spin–orbit coupling may close or invert Ba₂ZnBi₂'s gap, which these edges don't allow for, so they may be out by a few tenths of an eV.", "Nothing tests how far the two crystals would react in time, or whether this interface could be grown. Other faces, endings or oxygen contents can give very different values."], "caution": "Some of these results are doubtful; see the notes after them.", "substrate": {"formula": "InSe", "space_group": "P-6m2", "lattice_lengths_A": [4.026, 4.026, 16.891], "face": "(0001)", "cells_in_the_ending": 1, "outer_planes_before_relaxing": "Se, In at 1.3 Å", "on_the_relaxed_bare_face": "each element's outermost atom lies at a depth of 0.0 Å for Se and 1.3 Å for In", "hse06_gap_eV": 1.1, "r2scan_rvv10_gap_without_spin_orbit_coupling_eV": 0.79, "spin_orbit_coupling_included": true, "bare_ionisation_energy_eV": 5.66, "bare_electron_affinity_eV": 4.56}, "film": {"formula": "Ba2ZnBi2", "space_group": "Ibam", "lattice_lengths_A": [7.304, 14.387, 7.094], "face": "(011)", "cells_in_the_ending": 1, "outer_planes_before_relaxing": "BaBi, Zn at 0.9 Å, BaBi at 1.7 Å", "on_the_relaxed_bare_face": "each element's outermost atom lies at a depth of 0.0 Å for Bi, 0.2 Å for Ba and 0.9 Å for Zn", "note": "The lattice lengths are the unstrained crystal's, and the bare levels the strained film's.", "hse06_gap_eV": 0.03, "r2scan_rvv10_gap_without_spin_orbit_coupling_eV": 0.37, "spin_orbit_coupling_included": true, "bare_ionisation_energy_eV": 3.18, "bare_electron_affinity_eV": 3.15}, "fit": "2 cells of Ba₂ZnBi₂(011) on 8 of InSe(0001), with [100] along [1-100], in 112.3 Å² and 198 atoms; the film is strained by +0.4% and −4.5% in the plane and +1.5% along its normal", "values": {"valence_offset_eV": 1.69, "conduction_offset_eV": 0.62, "work_of_separation_J_per_m2": 0.32, "shortest_distance_across_A": 2.46, "interface_dipole_eV": -0.8, "alignment": "a broken gap (type III), with the lower conduction edge in InSe and the higher valence edge in Ba₂ZnBi₂"}, "standard_errors": {"valence_offset_eV": 0.2, "conduction_offset_eV": 0.2, "interface_dipole_eV": 0.2}, "definitions": {"valence_offset_eV": "The film's valence edge less the substrate's.", "conduction_offset_eV": "The film's conduction edge less the substrate's.", "work_of_separation_J_per_m2": "The energy to part the interface into two relaxed slabs, with the film still strained.", "shortest_distance_across_A": "The shortest distance between an atom of the substrate and one of the film.", "interface_dipole_eV": "How far joining raises the film's levels against the substrate's, from where a common vacuum level puts them.", "standard_errors": "Rough allowances for tied endings, a field in a slab, charge in r²SCAN's bands or a semimetal's gap on the k-mesh. They aren't statistical, and leave out the method's own error."}, "search": ["the learned potential PET-MAD, with D3's dispersion, relaxed 32 placings, and has a work of separation of 0.47 J/m² for this one", "InSe ends, before relaxing and in one cell of its face, in Se, In at 1.3 Å", "Ba₂ZnBi₂ ends, before relaxing and in one cell of its face, in BaBi, Zn at 0.9 Å, BaBi at 1.7 Å"], "other_endings": [], "bonding": "shortest distance across 2.46 Å (Zn–Se, the film's atom first); contacts within 1.17 times their covalent radii and 0.7 Å of both atoms' shortest: Zn–Se 0.9 per nm² at 2.46 Å, Ba–Se 8.9 per nm² at 3.30–3.91 Å", "structure": {"cell_A": [[0.0, 6.973, 0.0], [-16.104, 0.0, 0.0], [0.0, 0.0, 69.12]], "symbols": "Se In In Se Se In In Se Se In In Se Se In In Se Se In In Se Se In In Se Se In In Se Se In In Se Se In In Se Se In In Se Se In In Se Se In In Se Se In In Se Se In In Se Se In In Se Se In In Se Se In In Se Se In In Se Se In In Se Se In In Se Se In In Se Se In In Se Se In In Se Se In In Se Se In In Se Se In In Se Se In In Se Se In In Se Se In In Se Se In In Se Se In In Se Se In In Se Bi Ba Zn Ba Bi Bi Ba Zn Ba Bi Bi Ba Zn Ba Bi Bi Ba Zn Ba Bi Bi Ba Zn Ba Bi Bi Ba Zn Ba Bi Bi Ba Zn Ba Bi Bi Ba Zn Ba Bi Bi Ba Zn Ba Bi Bi Ba Zn Ba Bi Bi Ba Zn Ba Bi Bi Ba Zn Ba Bi Bi Ba Zn Ba Bi Bi Ba Zn Ba Bi", "substrate_atoms": 128, "positions_from_the_learned_potential_A": [[-12.07, 0.01, 7.26], [-12.07, 2.33, 8.53], [-12.08, 2.32, 11.32], [-12.08, 6.97, 12.59], [-10.06, 1.16, 15.71], [-12.08, 6.97, 16.98], [-12.08, 6.97, 19.77], [-10.06, 1.16, 21.04], [-12.08, 6.97, 24.16], [-12.08, 2.32, 25.43], [-12.08, 2.32, 28.21], [-12.08, 6.97, 29.48], [-10.06, 1.16, 32.6], [-12.08, 6.97, 33.87], [-12.06, 6.89, 36.72], [-10.05, 1.18, 37.95], [-14.09, 3.49, 7.26], [-14.09, 5.82, 8.53], [-14.09, 5.81, 11.32], [-14.09, 3.49, 12.59], [-12.08, 4.65, 15.71], [-14.09, 3.49, 16.98], [-14.09, 3.49, 19.77], [-12.08, 4.65, 21.04], [-14.09, 3.49, 24.16], [-14.09, 5.81, 25.43], [-14.09, 5.81, 28.21], [-14.09, 3.49, 29.48], [-12.08, 4.65, 32.6], [-14.09, 3.5, 33.83], [-14.01, 3.5, 36.64], [-12.05, 4.58, 38.15], [-8.05, 0.01, 7.26], [-8.05, 2.33, 8.53], [-8.05, 2.32, 11.32], [-8.05, 6.97, 12.59], [-6.04, 1.16, 15.71], [-8.05, 6.97, 16.98], [-8.05, 6.97, 19.77], [-6.04, 1.16, 21.04], [-8.05, 6.97, 24.16], [-8.05, 2.32, 25.43], [-8.05, 2.32, 28.21], [-8.05, 6.97, 29.48], [-6.04, 1.16, 32.6], [-8.05, 6.97, 33.84], [-8.05, 6.94, 36.64], [-6.0, 1.11, 37.91], [-10.06, 3.49, 7.26], [-10.06, 5.82, 8.53], [-10.06, 5.81, 11.32], [-10.06, 3.49, 12.59], [-8.05, 4.65, 15.71], [-10.06, 3.49, 16.98], [-10.06, 3.49, 19.77], [-8.05, 4.65, 21.04], [-10.06, 3.49, 24.16], [-10.06, 5.81, 25.43], [-10.06, 5.81, 28.21], [-10.06, 3.49, 29.48], [-8.05, 4.65, 32.6], [-10.07, 3.5, 33.83], [-10.09, 3.49, 36.63], [-8.05, 4.62, 38.02], [-4.02, 0.01, 7.26], [-4.02, 2.33, 8.53], [-4.03, 2.32, 11.32], [-4.03, 0.0, 12.59], [-2.01, 1.16, 15.71], [-4.03, 0.0, 16.98], [-4.03, 0.0, 19.77], [-2.01, 1.16, 21.04], [-4.03, 0.0, 24.16], [-4.03, 2.32, 25.43], [-4.03, 2.32, 28.21], [-4.03, 0.0, 29.48], [-2.01, 1.16, 32.6], [-4.03, 6.97, 33.83], [-3.99, 6.89, 36.61], [-2.01, 1.08, 37.96], [-6.03, 3.49, 7.26], [-6.03, 5.82, 8.53], [-6.04, 5.81, 11.32], [-6.04, 3.49, 12.59], [-4.03, 4.65, 15.71], [-6.04, 3.49, 16.98], [-6.04, 3.49, 19.77], [-4.03, 4.65, 21.04], [-6.04, 3.49, 24.16], [-6.04, 5.81, 25.43], [-6.04, 5.81, 28.21], [-6.04, 3.49, 29.48], [-4.03, 4.65, 32.6], [-6.03, 3.49, 33.86], [-6.01, 3.5, 36.7], [-4.01, 4.66, 38.11], [-16.1, 0.01, 7.26], [-16.1, 2.33, 8.53], [0.0, 2.32, 11.32], [0.0, 0.0, 12.59], [-14.09, 1.16, 15.71], [0.0, 0.0, 16.98], [0.0, 0.0, 19.77], [-14.09, 1.16, 21.04], [0.0, 0.0, 24.16], [0.0, 2.32, 25.43], [0.0, 2.32, 28.21], [0.0, 0.0, 29.48], [-14.09, 1.16, 32.6], [-0.0, 6.97, 33.83], [-16.08, 6.94, 36.63], [-14.08, 1.16, 37.94], [-2.01, 3.49, 7.26], [-2.01, 5.82, 8.53], [-2.01, 5.81, 11.32], [-2.01, 3.49, 12.59], [0.0, 4.65, 15.71], [-2.01, 3.49, 16.98], [-2.01, 3.49, 19.77], [0.0, 4.65, 21.04], [-2.01, 3.49, 24.16], [-2.01, 5.81, 25.43], [-2.01, 5.81, 28.21], [-2.01, 3.49, 29.48], [0.0, 4.65, 32.6], [-2.02, 3.49, 33.87], [-2.01, 3.46, 36.73], [-16.07, 4.63, 38.02], [-0.26, 3.99, 61.86], [-0.55, 0.53, 61.48], [-14.18, 3.06, 60.8], [-3.41, 3.98, 60.07], [-3.76, 0.48, 59.88], [-14.72, 1.09, 58.57], [-15.16, 4.62, 58.22], [-12.54, 2.52, 57.58], [-1.93, 1.04, 56.82], [-2.25, 4.5, 56.66], [-13.2, 4.0, 55.22], [-13.53, 0.49, 55.06], [-2.92, 5.99, 54.33], [-0.35, 3.95, 53.59], [-0.69, 0.47, 53.43], [-3.56, 4.55, 51.99], [-11.95, 4.55, 51.83], [-1.33, 6.0, 51.09], [-14.88, 1.04, 50.36], [-15.2, 4.5, 50.2], [-2.0, 0.52, 48.76], [-2.32, 3.98, 48.59], [-15.87, 5.99, 47.87], [-13.31, 3.95, 47.13], [-13.64, 0.47, 46.97], [-0.5, 4.4, 45.64], [-0.36, 0.9, 44.85], [-14.68, 4.83, 43.81], [-3.7, 3.77, 44.2], [-12.17, 3.73, 43.51], [-14.49, 6.58, 41.7], [-14.36, 3.02, 40.69], [-11.97, 5.66, 41.49], [-1.67, 6.18, 40.75], [-1.44, 2.74, 41.63], [-8.32, 0.51, 61.86], [-8.6, 4.02, 61.48], [-6.12, 6.54, 60.8], [-11.46, 0.49, 60.07], [-11.82, 3.97, 59.88], [-6.67, 4.57, 58.57], [-7.11, 1.13, 58.22], [-4.49, 6.0, 57.58], [-9.98, 4.53, 56.82], [-10.3, 1.02, 56.66], [-5.15, 0.52, 55.22], [-5.47, 3.98, 55.06], [-10.97, 2.51, 54.33], [-8.4, 0.46, 53.59], [-8.74, 3.96, 53.43], [-11.61, 1.06, 51.99], [-3.89, 1.07, 51.83], [-9.38, 2.51, 51.09], [-6.83, 4.53, 50.36], [-7.15, 1.02, 50.2], [-10.05, 4.0, 48.76], [-10.38, 0.49, 48.59], [-7.82, 2.51, 47.87], [-5.25, 0.46, 47.13], [-5.59, 3.96, 46.97], [-8.58, 0.89, 45.67], [-8.41, 4.37, 44.82], [-6.73, 1.16, 43.77], [-11.75, 0.4, 44.17], [-4.19, 0.1, 43.55], [-6.45, 2.96, 41.75], [-6.26, 6.27, 40.65], [-3.95, 2.01, 41.57], [-9.71, 2.95, 40.73], [-9.46, 6.45, 41.6]], "relaxed_positions_A": [[-12.07, 0.01, 7.26], [-12.07, 2.33, 8.53], [-12.08, 2.32, 11.32], [-12.08, 6.97, 12.59], [-10.06, 1.16, 15.71], [-12.08, 6.97, 16.98], [-12.08, 6.97, 19.77], [-10.06, 1.16, 21.04], [-12.08, 6.97, 24.16], [-12.08, 2.32, 25.43], [-12.08, 2.32, 28.21], [-12.08, 6.97, 29.48], [-10.06, 1.16, 32.6], [-12.09, 6.95, 33.96], [-12.06, 6.57, 36.89], [-10.13, 1.21, 37.9], [-14.09, 3.49, 7.26], [-14.09, 5.82, 8.53], [-14.09, 5.81, 11.32], [-14.09, 3.49, 12.59], [-12.08, 4.65, 15.71], [-14.09, 3.49, 16.98], [-14.09, 3.49, 19.77], [-12.08, 4.65, 21.04], [-14.09, 3.49, 24.16], [-14.09, 5.81, 25.43], [-14.09, 5.81, 28.21], [-14.09, 3.49, 29.48], [-12.08, 4.65, 32.6], [-14.09, 3.48, 33.92], [-13.66, 3.47, 36.73], [-12.25, 4.7, 39.04], [-8.05, 0.01, 7.26], [-8.05, 2.33, 8.53], [-8.05, 2.32, 11.32], [-8.05, 6.97, 12.59], [-6.04, 1.16, 15.71], [-8.05, 6.97, 16.98], [-8.05, 6.97, 19.77], [-6.04, 1.16, 21.04], [-8.05, 6.97, 24.16], [-8.05, 2.32, 25.43], [-8.05, 2.32, 28.21], [-8.05, 6.97, 29.48], [-6.04, 1.16, 32.6], [-8.08, 6.97, 33.84], [-8.15, 7.0, 36.63], [-6.06, 1.16, 37.88], [-10.06, 3.49, 7.26], [-10.06, 5.82, 8.53], [-10.06, 5.81, 11.32], [-10.06, 3.49, 12.59], [-8.05, 4.65, 15.71], [-10.06, 3.49, 16.98], [-10.06, 3.49, 19.77], [-8.05, 4.65, 21.04], [-10.06, 3.49, 24.16], [-10.06, 5.81, 25.43], [-10.06, 5.81, 28.21], [-10.06, 3.49, 29.48], [-8.05, 4.65, 32.6], [-10.04, 3.48, 33.9], [-10.65, 3.57, 36.61], [-8.21, 4.66, 37.92], [-4.02, 0.01, 7.26], [-4.02, 2.33, 8.53], [-4.03, 2.32, 11.32], [-4.03, 0.0, 12.59], [-2.01, 1.16, 15.71], [-4.03, 0.0, 16.98], [-4.03, 0.0, 19.77], [-2.01, 1.16, 21.04], [-4.03, 0.0, 24.16], [-4.03, 2.32, 25.43], [-4.03, 2.32, 28.21], [-4.03, 0.0, 29.48], [-2.01, 1.16, 32.6], [-4.03, 6.97, 33.81], [-4.09, 6.92, 36.56], [-2.03, 1.11, 37.74], [-6.03, 3.49, 7.26], [-6.03, 5.82, 8.53], [-6.04, 5.81, 11.32], [-6.04, 3.49, 12.59], [-4.03, 4.65, 15.71], [-6.04, 3.49, 16.98], [-6.04, 3.49, 19.77], [-4.03, 4.65, 21.04], [-6.04, 3.49, 24.16], [-6.04, 5.81, 25.43], [-6.04, 5.81, 28.21], [-6.04, 3.49, 29.48], [-4.03, 4.65, 32.6], [-6.05, 3.5, 33.86], [-6.17, 3.55, 36.67], [-4.08, 4.67, 38.0], [-16.1, 0.01, 7.26], [-16.1, 2.33, 8.53], [0.0, 2.32, 11.32], [0.0, 0.0, 12.59], [-14.09, 1.16, 15.71], [0.0, 0.0, 16.98], [0.0, 0.0, 19.77], [-14.09, 1.16, 21.04], [0.0, 0.0, 24.16], [0.0, 2.32, 25.43], [0.0, 2.32, 28.21], [0.0, 0.0, 29.48], [-14.09, 1.16, 32.6], [0.03, 6.97, 33.82], [-15.99, 6.94, 36.59], [-14.08, 1.12, 37.98], [-2.01, 3.49, 7.26], [-2.01, 5.82, 8.53], [-2.01, 5.81, 11.32], [-2.01, 3.49, 12.59], [0.0, 4.65, 15.71], [-2.01, 3.49, 16.98], [-2.01, 3.49, 19.77], [0.0, 4.65, 21.04], [-2.01, 3.49, 24.16], [-2.01, 5.81, 25.43], [-2.01, 5.81, 28.21], [-2.01, 3.49, 29.48], [0.0, 4.65, 32.6], [-2.0, 3.5, 33.87], [-1.97, 3.55, 36.69], [-16.01, 4.63, 37.93], [-0.2, 3.51, 61.71], [-0.49, 0.05, 61.34], [-14.12, 2.58, 60.66], [-3.35, 3.5, 59.92], [-3.7, 0.0, 59.74], [-14.66, 0.61, 58.43], [-15.1, 4.13, 58.08], [-12.48, 2.04, 57.44], [-1.86, 0.56, 56.68], [-2.19, 4.02, 56.52], [-13.14, 3.52, 55.08], [-13.46, 0.01, 54.91], [-2.86, 5.51, 54.19], [-0.29, 3.47, 53.45], [-0.63, -0.01, 53.29], [-3.5, 4.06, 51.85], [-11.89, 4.07, 51.69], [-1.27, 5.51, 50.94], [-14.82, 0.56, 50.22], [-15.14, 4.02, 50.06], [-1.94, 0.04, 48.62], [-2.26, 3.5, 48.45], [-15.81, 5.51, 47.73], [-13.25, 3.47, 46.98], [-13.58, -0.01, 46.83], [-0.37, 3.97, 45.48], [-0.52, 0.51, 45.03], [-14.36, 5.04, 44.13], [-3.6, 3.74, 44.04], [-11.93, 3.86, 43.51], [-14.66, 6.7, 42.01], [-14.47, 3.08, 40.89], [-12.21, 5.74, 41.26], [-1.7, 6.42, 40.56], [-1.75, 2.94, 41.07], [-8.26, 0.03, 61.71], [-8.54, 3.54, 61.34], [-6.06, 6.06, 60.66], [-11.4, 0.01, 59.92], [-11.76, 3.49, 59.74], [-6.61, 4.09, 58.43], [-7.05, 0.65, 58.08], [-4.43, 5.52, 57.44], [-9.92, 4.05, 56.68], [-10.24, 0.54, 56.52], [-5.09, 0.04, 55.08], [-5.41, 3.5, 54.91], [-10.91, 2.03, 54.19], [-8.34, -0.02, 53.45], [-8.68, 3.47, 53.29], [-11.55, 0.58, 51.85], [-3.83, 0.59, 51.69], [-9.32, 2.03, 50.94], [-6.77, 4.05, 50.22], [-7.09, 0.54, 50.06], [-9.99, 3.52, 48.62], [-10.32, 0.01, 48.45], [-7.76, 2.03, 47.73], [-5.19, -0.02, 46.98], [-5.53, 3.47, 46.83], [-8.47, 0.48, 45.44], [-8.49, 4.0, 44.95], [-6.38, 1.29, 43.94], [-11.76, 0.46, 44.05], [-3.95, 0.11, 43.43], [-6.61, 2.95, 41.82], [-6.37, 6.26, 40.69], [-4.17, 2.02, 41.34], [-9.85, 3.13, 40.61], [-9.66, 6.65, 41.45]], "largest_force_eV_per_A": 0.065}, "notes_on_the_results": {"warnings": ["The slab of Ba₂ZnBi₂ carries a field, by which its levels are put 0.19 eV higher at the interface than in its middle. The values are less sure for that.", "In r²SCAN's narrower gaps the two crystals' bands overlap, so charge that passes between them may make the offsets too small.", "The joined cell has rearranged, moving an atom of Ba in Ba₂ZnBi₂ by 1.7 Å, and another search could end elsewhere."]}, "run_times": ["structure search with the learned potential PET-MAD and D3 (198 atoms): 242 s on 16 vCPUs (AMD EPYC).", "r²SCAN+rVV10 potentials and edges of a bulk crystal in our DFT code, 2 runs (8 to 10 atoms): 7 to 13 s each on 16 vCPUs (AMD EPYC).", "HSE06 band edges of a bulk crystal in our DFT code, 2 runs (8 to 10 atoms): 10 to 21 s each on 16 vCPUs (AMD EPYC).", "r²SCAN+rVV10 relaxation of a slab in our DFT code, 4 runs (70 to 198 atoms): 149 to 3,650 s each on 16 vCPUs (Intel Xeon).", "r²SCAN+rVV10 single point of a slab in our DFT code (198 atoms): 694 s on 60 vCPUs (Intel Xeon).", "r²SCAN+rVV10 single point of a slab in our DFT code, 2 runs (70 to 128 atoms): 50 to 269 s each on 16 vCPUs (AMD EPYC, Intel Xeon)."]}